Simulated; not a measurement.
{"property": "cleavage with guests", "host": "Ge", "host_structure": "diamond-cubic", "plane": "(1 1 1)", "guest": "H between sites", "coverage": "3.58 per nm², which is 1 in 2 of the plane's own cells", "series": ["The cleavage of diamond-cubic Ge on (1 1 1), with guests between sites, 1 in 2 cells", "The cleavage of diamond-cubic Ge on (1 1 1), with H between sites"], "definition": "The guests lie in an ordered sheet at the cut. The work of separation is the energy to part the crystal at a cut, per unit area, and so is the sum of the two new faces' energies. The rigid one moves the two sides apart with no atom relaxed, and the traction is its slope with the opening. The relaxed work's change for each guest is the guest's energy on the new face less that in the crystal, which is the segregation energy in Rice and Wang's theory of embrittlement. A negative one weakens the crystal. The number of guests is fixed, as in a fast fracture, and every cell is neutral. The relaxed work takes them from their lowest form in the crystal to their lowest on a face, and the rigid one parts the crystal as it has relaxed around them. The rigid values are those of one cut. The cut one layer further along, or one that leaves the guests on the other half, can be weaker. Other defects of the same atoms in the crystal, such as a guest on a host atom's site, with that atom pushed out, weren't searched, and may be lower. The z axis is the plane's normal, so a slab's upper face is (1 1 1).", "method": "r²SCAN in VASP 6.6.1 (a patched build), on 20 sites that are 16.4 Å thick, in a cell of 4.02 × 6.96 Å, with about 12.5 Å of vacuum once they're apart. The learned potential PET-MAD ranked the plane's cuts, of which r²SCAN's lowest was taken, and searched the clean faces for a reconstruction in this cell. It then relaxed the guest from a grid over the faces and from just under them, and from the crystal's empty spheres and bonds near the cut, in 242 relaxations. r²SCAN relaxed the lowest forms, and every value and structure here is DFT's. In the crystal the plane's lattice and the cell's lean were held, and its height relaxed on the coarser mesh, so the traction at no opening isn't quite zero. Moments were tried with the guest in the crystal and on a face. Proposed forms in which a layer peels off, or a whole dense plane of a clean face slides onto other sites, were left out, since in a metastable crystal they begin another phase. The slab's middle, with 4 of its atoms, was held as in the crystal. The rest was relaxed on 15 k-points, and the energy is on 32 k-points, with Gaussian smearing of 0.1 eV and, where its faces differ, a dipole correction. A relaxation had that only if the slab has a gap and its two vacuum levels differ by over 1 eV. The closed cell has the same points in the plane, and its cut was opened by lengthening its third vector, with fewer points along that as it opens. All values are from plane waves to 600 eV and the PAW datasets Ge_d_GW and H_GW. Stresses were corrected for the basis's Pulay stress. Moments, parallel on each face, were tried on the atoms that lose bonds, in the rigid cut and in any low slab with a gap under 0.6 eV. A magnetic state is given if it's over 4 meV lower, so where moments are just setting in, a traction can be too high by a few per cent of the peak. PBEsol and r²SCAN+rVV10 repeated the key energies, and the traction at r²SCAN's peak, as single points on its structures, strained to their own lattices, but for r²SCAN+rVV10, which is on r²SCAN's. HSE06 repeated the relaxed work on the unstrained structures and 8 k-points, with r²SCAN's change to the finer mesh added. The other functionals had the starting moments of r²SCAN's magnetic states, and tried no others. But where the guest's odd electron had no moment, HSE06 was also run with the cell's moment held at 1 μB, and the lower state is given. Holding it raised the closed cell by 0.12 eV. Bader's charges are from critic2. In Si's buckled faces they make the raised atoms positive, though those are usually held to take the electrons, so they aren't a measure of how the dangling bonds are filled. Neighbours are listed out to 3.00 Å, or to 1.22 times the nearest one's distance if that is more, and gaps are those on the k-mesh. There is no spin–orbit coupling, zero-point motion or temperature.", "known_errors": "Values of this sort haven't been checked against measurements. In a few tests, a finer k-mesh, a thicker slab or single points in a second code, our DFT code, moved a guest's change in the relaxed work by about 0.01 eV, or under 1% of its cell's work. A harder search of 9 random cases moved none by over 0.01 eV. Those forms are included, but a face, or a guest on a site, may have a lower one too. The changes in the rigid work and the traction depend far more on the guest's form, and on how it lies to the cut: with N in AlN, two equally low forms give the first as 0.0 and −1.0 eV. ", "doubts": ["Some of these results are doubtful; see the notes after them."], "change_in_the_relaxed_work_eV_per_guest": {"r2SCAN": -2.26, "PBEsol": -1.82, "r2SCAN+rVV10": -2.3, "HSE06": -2.47}, "agreement_on_that_change": "The methods agree on the sign. They span 0.65 eV, or 29% of their mean size.", "change_in_the_relaxed_work_percent": {"r2SCAN": -55.7, "PBEsol": -49.2, "r2SCAN+rVV10": -50.7, "HSE06": -59.4}, "change_in_the_rigid_work_eV_per_guest": {"r2SCAN": -2.04, "PBEsol": -1.97, "r2SCAN+rVV10": -2.09}, "change_in_the_peak_traction_percent": {"r2SCAN": -45.1, "PBEsol": -43.0, "r2SCAN+rVV10": -45.4}, "agreement_on_the_traction's_change": "The methods agree on the sign. They span 2.4 percentage points, or 5% of their mean size.", "relaxed_work_of_separation_J_per_m2": {"with_guests": {"r2SCAN": 1.033, "PBEsol": 1.082, "r2SCAN+rVV10": 1.278, "HSE06": 0.968}, "clean": {"r2SCAN": 2.33, "PBEsol": 2.13, "r2SCAN+rVV10": 2.59, "HSE06": 2.38}}, "peak_traction_GPa": {"with_guests": {"r2SCAN": 9.28, "PBEsol": 9.74, "r2SCAN+rVV10": 10.0}, "clean": {"r2SCAN": 16.9, "PBEsol": 17.1, "r2SCAN+rVV10": 18.3}}, "cut": {"bonds_broken_in_the_cell": "2 Ge–Ge of 2.46 Å", "outermost_atoms": "2 Ge on both faces", "gap_between_its_atomic_planes_ang": 2.46}, "perfect_crystal_r2SCAN": {"space_group": "Fd-3m (227)", "conventional_cell_to_which_the_indices_refer": {"a_ang": 5.681}, "gap_eV": 0.31, "atoms": [{"element": "Ge", "neighbours_ang": "4 Ge at 2.460", "bader_charge_e": 0.0}]}, "guest_in_the_crystal_r2SCAN": {"distance_from_the_cut's_middle_ang": 0.0, "neighbours_ang": "2 Ge at 1.710", "bader_charge_e": -0.29, "moment_muB": 0.0, "expansion_along_the_normal_ang": 0.41, "gap_eV": 0.0, "starts_on_the_coarser_mesh": [{"start": "one of the search's", "energy_eV": 0.01}, {"start": "one of the search's", "energy_eV": 0.16, "distance_from_the_cut's_middle_ang": 1.73, "neighbours_ang": "2 Ge at 1.658"}, {"start": "one of the search's", "energy_eV": 0.23, "distance_from_the_cut's_middle_ang": 1.89, "neighbours_ang": "1 Ge at 1.623, 1 Ge at 1.760, 1 Ge at 2.630"}, {"start": "a trial of moments on every atom", "ended": "as the one given"}, {"start": "the largest empty sphere, with a moment", "energy_eV": 0.36, "distance_from_the_cut's_middle_ang": 0.63, "neighbours_ang": "1 Ge at 1.672, 2 Ge at 2.634, 2 Ge at 2.683, 1 Ge at 2.700, 1 Ge at 2.807"}, {"start": "a shake of the best", "energy_eV": 0.0}], "structure": {"cell_ang": [[4.017, 0.0, 0.0], [0.0, 6.958, 0.0], [-2.009, -1.16, 16.809]], "atoms_ang": ["Ge 2.000 1.160 1.699", "Ge 4.009 2.395 2.262", "Ge 4.009 2.334 4.723", "Ge 6.017 3.463 5.553", "Ge 6.017 3.458 8.003", "Ge 8.026 4.628 8.784", "Ge 8.026 4.624 11.234", "Ge 10.034 5.752 12.064", "Ge 10.034 5.692 14.524", "Ge 12.043 6.927 15.088", "Ge 4.009 4.657 1.257", "Ge 6.017 5.735 2.202", "Ge 6.017 5.760 4.683", "Ge 8.026 6.947 5.480", "Ge 8.026 6.950 7.965", "Ge 10.034 8.094 8.821", "Ge 10.034 8.098 11.307", "Ge 12.043 9.284 12.103", "Ge 12.043 9.309 14.584", "Ge 14.051 10.387 15.530", "H -0.008 -0.015 16.798"]}}, "guest_on_a_face_r2SCAN": {"face": "upper", "height_over_the_host's_outermost_atom_ang": 1.49, "neighbours_ang": "1 Ge at 1.542", "bader_charge_e": -0.3, "moment_muB": 0.0, "slab_gap_eV": 0.0, "work_function_eV": {"upper_face": 4.56, "lower_face": 4.85}, "moment_muB_per_cell": 0.96, "starts_on_the_coarser_mesh": [{"start": "one of the search's", "energy_eV": 0.09, "face": "upper", "height_over_the_host's_outermost_atom_ang": 1.41, "neighbours_ang": "1 Ge at 1.542"}, {"start": "a trial of moments", "ended": "as the one given"}, {"start": "a shake of the best", "energy_eV": 0.0}], "structure": {"cell_ang": [[4.017, 0.0, 0.0], [0.0, 6.958, 0.0], [0.0, 0.0, 26.4]], "atoms_ang": ["Ge 2.006 0.956 6.792", "Ge 4.015 2.343 7.034", "Ge 4.015 2.308 9.542", "Ge 6.023 3.490 10.344", "Ge 6.023 3.479 12.810", "Ge 8.032 4.638 13.630", "Ge 8.032 4.642 16.091", "Ge 10.040 5.806 16.910", "Ge 10.040 5.824 19.386", "Ge 12.049 6.967 20.193", "Ge 4.015 4.550 5.812", "Ge 6.023 5.496 6.983", "Ge 6.023 5.815 9.479", "Ge 8.032 6.945 10.350", "Ge 8.032 6.958 12.810", "Ge 10.040 8.117 13.630", "Ge 10.040 8.124 16.093", "Ge 12.049 9.279 16.918", "Ge 12.049 9.277 19.380", "Ge 14.058 10.454 20.138", "H 2.006 3.496 21.680"]}}, "clean_slab_r2SCAN": {"slab_gap_eV": 0.0, "work_function_eV": 4.86, "largest_move_from_the_crystal's_sites_ang": 0.58}, "rigid_opening_with_guests_r2SCAN": {"columns": ["opening_ang", "energy_J_per_m2", "traction_GPa", "gap_eV", "largest_moment_muB"], "rows": ["0 | 0.0 | -0.33 | 0.0 | 0.09", "0.25 | 0.12 | 8.26 | 0.0 | 0.15", "0.45 | 0.299 | 9.28 | 0.0 | 0.19", "0.65 | 0.485 | 8.73 | 0.0 | 0.21", "0.9 | 0.692 | 7.59 | 0.0 | 0.23", "1.4 | 0.994 | 4.46 | 0.0 | 0.24", "2.2 | 1.201 | 1.03 | 0.0 | 0.25", "apart | 1.269 | – | 0.0 | 0.26"]}, "rigid_opening_clean_r2SCAN": {"columns": ["opening_ang", "energy_J_per_m2", "traction_GPa", "gap_eV", "largest_moment_muB"], "rows": ["0 | 0.0 | 0.13 | 0.31 | –", "0.25 | 0.196 | 13.2 | 0.12 | –", "0.45 | 0.501 | 16.2 | 0.0 | –", "0.65 | 0.84 | 16.9 | 0.11 | –", "0.9 | 1.25 | 16.0 | 0.0 | –", "1.4 | 1.898 | 10.3 | 0.0 | –", "2.2 | 2.323 | 2.12 | 0.0 | 0.25", "apart | 2.441 | – | 0.04 | 0.27"]}, "notes_on_the_results": {"doubts": ["From either of two starts, a single point for PBEsol's value kept under half the moments of the state that it repeats, so it may be another magnetic state's.", "From either of two starts, a single point for r²SCAN+rVV10's value kept under half the moments of the state that it repeats, so it may be another magnetic state's."]}, "run_times": ["r²SCAN relaxation of the crystal, in VASP (2 atoms): 154 s on 16 vCPUs (AMD EPYC).", "a search of cuts and their faces on the learned potential PET-MAD (10 atoms): 93 s on 16 vCPUs (AMD EPYC).", "r²SCAN relaxation of a slab, in VASP, 6 runs (10 to 21 atoms): 245 to 4,801 s each on 16 vCPUs (AMD EPYC, Intel Xeon).", "r²SCAN relaxation of a slab, from a shake, in VASP, 3 runs (10 to 21 atoms): 1,129 to 3,375 s each on 16 vCPUs (AMD EPYC, Intel Xeon).", "a search of faces in a wider cell on the learned potential PET-MAD (20 atoms): 185 s on 16 vCPUs (AMD EPYC).", "r²SCAN trial of moments, in VASP, 7 runs (20 to 21 atoms): 427 to 1,559 s each on 16 vCPUs (AMD EPYC, Intel Xeon).", "a search of a guest's sites on the learned potential PET-MAD (20 atoms): 123 s on 16 vCPUs (AMD EPYC).", "r²SCAN single point of the closed cell, in VASP, 7 runs (20 to 21 atoms): 116 to 1,549 s each on 16 vCPUs (AMD EPYC, Intel Xeon).", "r²SCAN single point of a slab, in VASP, 7 runs (20 to 21 atoms): 531 to 3,834 s each on 16 vCPUs (AMD EPYC, Intel Xeon).", "r²SCAN single point of a partly opened cut, in VASP, 12 runs (20 to 21 atoms): 839 to 10,274 s each on 16 vCPUs (AMD EPYC, Intel Xeon).", "PBEsol relaxation of the crystal, in VASP (2 atoms): 26 s on 16 vCPUs (AMD EPYC).", "PBEsol single point of the closed cell, in VASP, 3 runs (20 to 21 atoms): 342 to 1,004 s each on 16 vCPUs (AMD EPYC, Intel Xeon).", "PBEsol single point of a slab, in VASP, 6 runs (20 to 21 atoms): 411 to 1,341 s each on 16 vCPUs (AMD EPYC).", "PBEsol single point of a partly opened cut, in VASP, 3 runs (20 to 21 atoms): 642 to 923 s each on 16 vCPUs (AMD EPYC).", "r²SCAN+rVV10 single point of the closed cell, in VASP, 3 runs (20 to 21 atoms): 539 to 915 s each on 16 vCPUs (AMD EPYC).", "r²SCAN+rVV10 single point of a slab, in VASP, 4 runs (20 to 21 atoms): 970 to 2,217 s each on 16 vCPUs (AMD EPYC, Intel Xeon).", "r²SCAN+rVV10 single point of a partly opened cut, in VASP, 2 runs (20 to 21 atoms): 808 to 1,312 s each on 16 vCPUs (AMD EPYC).", "HSE06 single point of the closed cell, in VASP, 4 runs (20 to 21 atoms): 2,981 to 9,667 s each on 32 vCPUs (AMD EPYC).", "HSE06 single point of a slab, in VASP, 2 runs (20 to 21 atoms): 4,152 to 8,754 s each on 32 vCPUs (AMD EPYC).", "a search of a guest's sites under the faces on the learned potential PET-MAD, 2 runs (20 atoms): 35 to 42 s each on 16 vCPUs (AMD EPYC, Intel Xeon).", "a search of a guest's sites in the crystal on the learned potential PET-MAD (20 atoms): 65 s on 16 vCPUs (Intel Xeon).", "r²SCAN relaxation of the crystal with its guest, in VASP, 5 runs (21 atoms): 683 to 5,883 s each on 16 vCPUs (AMD EPYC, Intel Xeon).", "r²SCAN relaxation of the crystal with its guest, from a shake, in VASP (21 atoms): 3,696 s on 16 vCPUs (AMD EPYC)."]}